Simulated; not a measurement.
{"title": "Ordered monolayers of R–COOH (R = phenyl) on bare monoclinic ZrO₂(-111)", "method": "Plane-wave PAW DFT in VASP 6.6.1, at 0 K with no vibrations. rev-vdW-DF2 relaxed the structures, and r²SCAN+rVV10, optB88-vdW and BEEF-vdW are single points on those. The three vdW-DFs use VASP's recommended PAW datasets at 500 eV, and r²SCAN+rVV10 harder ones at 600 eV. The single points have real-space projectors, a dipole correction and on a metal a finer mesh of k-points than the relaxations. Smearing is Gaussian, of 0.15 eV on a metal and otherwise 0.03, and energies are extrapolated to none. At each density, rigid molecules with extended chains were packed from random starts, the learned potential PET-MAD-S with D3 relaxed and varied the best of those, and DFT relaxed the lowest few. The free molecule is the lowest of up to four conformers, with its chain extended. A second search on the potential began from the lowest arrangements of the heads and their protons that it had found with ethyl tails.", "known_errors": "This kind of calculation missed our marks against measured monolayers, each of which was compared at its measured density, or else at the one with the lowest energy per molecule. For 33 layers the change of work function was off by 0.5 to 0.6 eV (69 to 87%, by the functional), mostly too negative, which is about as poor as guessing one value. Only 8 of those were measured from a clean face, and there rev-vdW-DF2 was off by 0.4 eV (56%). The tilts of 22 were off by 23° (109%), mostly too large. The thicknesses of 13 were off by 18%, and the densities of 18 by 19%, both mostly too small. The energies are unchecked. A second, harder search of 55 random layers found a packing over 0.1 eV lower for 3 of them, by up to 0.3 eV (16%). It moved their changes of work function, which depend strongly on the packing, by about 0.14 eV (12%) on average, and by up to 1.6 eV. Finer k-points moved 16 layers' energies by at most 0.02 eV (0.3% on average). The layer is a perfect crystal with at most three molecules in its cell, on a flat face. So small a cell can space the heads unevenly, which overstates a layer's crowding. A real layer has disordered chains, domains and pinholes, and may rebuild the face, as thiolates do on Cu, Ag and Au by binding adatoms. The search started from the stated form of the head, with acidic protons free to move, so another form may be lower. No barrier to forming the layer, or to its falling apart, was calculated. The energies leave out the entropy that a gas loses on binding, and any solvent, so they don't by themselves say which density forms. ", "face": {"name": "bare monoclinic ZrO₂(-111)", "made": "The slab was cut from the bulk crystal, with 3 trilayers, of which the lowest is held. Its back is bare and relaxed. It keeps the lattice constants of r²SCAN+rVV10, and was relaxed again in each layer's own cell."}, "molecule": {"formula": "C₇H₆O₂", "smiles": "OC(=O)c1ccccc1", "R": "phenyl"}, "equation": "R–COOH → RCOO* + H*", "notation": "* marks what is on the face, and a negative energy is downhill from the clean face and the gas. The H* is on one of the face's anions. A tilt is from the face's normal, and the thickness runs from the clean face's highest atom to each molecule's highest, both other than H, and is averaged over the cell's molecules. The change of work function is that of the vacuum level over the face, against that under the slab. It leaves out band bending.", "layers": [{"molecules_per_nm²": 4.51, "area_per_molecule_Å²": 22.2, "molecules_in_the_cell": 2, "k_points": "3×3", "energy_of_the_equation_per_molecule_eV": {"rev-vdW-DF2": -2.23, "r²SCAN+rVV10": -2.45, "optB88-vdW": -2.48, "BEEF-vdW": -1.79}, "energy_per_area_in_rev-vdW-DF2_eV_per_nm²": -10.0, "change_of_work_function_eV": {"rev-vdW-DF2": -1.84, "r²SCAN+rVV10": -1.82, "optB88-vdW": -1.84, "BEEF-vdW": -1.73}, "tilt_of_each_tail_degrees": [18, 18], "thickness_Å": 5.9, "each_molecule's_bonds_to_the_face_Å": ["O–Zr 2.16, O–Zr 2.25", "O–Zr 2.23"], "packings_relaxed_with_the_potential": 405, "DFT's_other_packings_above_it_eV_per_molecule": [0.01, 0.11, 0.16]}, {"molecules_per_nm²": 2.25, "area_per_molecule_Å²": 44.3, "molecules_in_the_cell": 1, "k_points": "3×3", "energy_of_the_equation_per_molecule_eV": {"rev-vdW-DF2": -2.6, "r²SCAN+rVV10": -2.9, "optB88-vdW": -2.85, "BEEF-vdW": -2.11}, "energy_per_area_in_rev-vdW-DF2_eV_per_nm²": -5.9, "change_of_work_function_eV": {"rev-vdW-DF2": -0.93, "r²SCAN+rVV10": -0.9, "optB88-vdW": -0.93, "BEEF-vdW": -0.85}, "tilt_of_each_tail_degrees": [62], "thickness_Å": 3.5, "each_molecule's_bonds_to_the_face_Å": ["O–Zr 2.22, O–Zr 2.26"], "packings_relaxed_with_the_potential": 181, "DFT's_other_packings_above_it_eV_per_molecule": [0.04]}], "between_the_densities": {"molecules_per_nm²_with_the_lowest_energy_per_molecule": {"rev-vdW-DF2": 2.25, "r²SCAN+rVV10": 2.25, "optB88-vdW": 2.25, "BEEF-vdW": 2.25}, "one_density_is_within_0.05_eV_of_the_lowest_in_every_method": true, "energy_of_each_added_molecule_eV": {"from 2.25 to 4.51 per nm²": {"rev-vdW-DF2": -1.8, "r²SCAN+rVV10": -2.0, "optB88-vdW": -2.1, "BEEF-vdW": -1.5}}, "note": "An added molecule's energy is a small difference between two layers, which magnifies their errors several times."}, "structure_of_one_layer": {"molecules_per_nm²": 4.51, "cell_Å": [[6.32, 3.705, 0.0], [-5.65, 3.705, 0.0], [0.0, 0.0, 36.0]], "atoms_Å": ["O -3.97 3.23 1.00 held", "O 5.03 4.15 1.45 held", "O -1.21 4.24 1.54 held", "Zr -2.44 2.35 1.90 held", "O 2.58 4.36 1.93 held", "Zr 3.83 2.60 2.15 held", "Zr 0.66 3.83 2.43 held", "O 1.80 2.03 2.14 held", "Zr 0.59 0.35 2.43 held", "O 0.23 5.85 2.95 held", "O -0.56 2.26 3.15 held", "O -3.38 3.10 3.50 held", "O 3.77 2.96 4.14", "O 1.04 3.91 4.53", "O 0.24 0.30 4.75", "Zr -0.11 5.78 5.09", "O -1.40 4.17 5.24", "Zr -0.27 2.31 5.32", "Zr -3.36 3.56 5.51", "O -2.22 1.73 5.59", "Zr 2.82 3.85 5.78", "O 1.80 1.87 6.06", "O 1.66 5.68 6.31", "O 4.53 2.94 6.67", "O -0.25 2.72 7.38", "O -3.01 3.67 7.72", "O 2.45 3.73 7.91", "Zr 1.47 1.76 8.18", "O 0.21 0.16 8.41", "Zr 2.00 5.73 8.50", "Zr 4.55 3.35 8.73", "O 0.01 5.14 8.71", "Zr -1.27 3.55 9.02", "O -2.30 1.62 9.16", "O -2.45 5.45 9.49", "O 0.50 2.60 9.87", "O 5.27 3.17 10.85", "C 6.31 2.59 11.31", "O 7.37 2.33 10.63", "C 6.32 2.16 12.73", "C 7.27 1.21 13.16", "C 7.26 0.77 14.48", "C 6.33 1.29 15.38", "C 5.39 2.23 14.96", "C 5.37 2.65 13.64", "H 8.00 0.83 12.44", "H 7.99 0.03 14.80", "H 6.33 0.94 16.42", "H 4.66 2.62 15.67", "H 4.63 3.37 13.28", "O 4.09 -0.19 11.24", "C 3.34 0.39 12.10", "O 2.60 1.40 11.83", "C 3.36 -0.11 13.50", "C 2.50 0.45 14.45", "C 2.54 0.01 15.77", "C 3.45 -0.98 16.16", "C 4.31 -1.54 15.21", "C 4.26 -1.11 13.88", "H 1.80 1.23 14.13", "H 1.85 0.45 16.51", "H 3.48 -1.31 17.20", "H 5.01 -2.32 15.50", "H 4.92 -1.55 13.13", "H -2.72 5.41 10.55", "H 0.52 2.32 10.80"]}, "run_times": ["rev-vdW-DF2 relaxation of a molecule in VASP, with the learned potential PET-MAD-S choosing the steps (15 atoms): 346 s on 32 vCPUs (AMD EPYC).", "single points of a molecule in VASP, in rev-vdW-DF2, optB88-vdW, BEEF-vdW (15 atoms): 244 s on 32 vCPUs (AMD EPYC).", "single points of a molecule in VASP, in r²SCAN+rVV10 (15 atoms): 182 s on 32 vCPUs (AMD EPYC).", "search over packings with the learned potential PET-MAD-S and D3, 6 runs (58 to 66 atoms): 263 to 657 s each on 32 vCPUs (AMD EPYC, Intel Xeon).", "rev-vdW-DF2 relaxation in VASP, with the learned potential PET-MAD-S choosing the steps, 6 runs (51 to 66 atoms): 419 to 1,328 s each on 32 vCPUs (AMD EPYC, Intel Xeon).", "rev-vdW-DF2 relaxation in VASP, with the learned potential PET-MAD-S choosing the steps, 3 runs (36 atoms): 635 to 995 s each on 16 vCPUs (AMD EPYC).", "single points in VASP, in rev-vdW-DF2, optB88-vdW, BEEF-vdW, 2 runs (51 to 66 atoms): 509 to 515 s each on 32 vCPUs (AMD EPYC).", "single points in VASP, in r²SCAN+rVV10, 3 runs (36 to 66 atoms): 521 to 944 s each on 32 vCPUs (AMD EPYC).", "single points in VASP, in rev-vdW-DF2, with spin, 2 runs (51 to 66 atoms): 478 to 486 s each on 32 vCPUs (AMD EPYC).", "single points in VASP, in rev-vdW-DF2, optB88-vdW, BEEF-vdW (36 atoms): 695 s on 16 vCPUs (Intel Xeon).", "search over packings with the learned potential PET-MAD-S and D3, 6 runs (47 to 51 atoms): 228 to 388 s each on 16 vCPUs (AMD EPYC, Intel Xeon)."]}